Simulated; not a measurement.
{"property": "how strain changes a point defect's energies", "host": "4H-SiC", "formula": "SiC", "defect": "N on a site of C paired with a vacancy of Si", "symbol": "N_C–v_Si", "method": "Plane-wave PAW DFT, in a supercell of 400 sites with one k-point at Γ, Gaussian smearing of 0.01 eV and no symmetry, at 0 K and without vibrations, dispersion or spin–orbit coupling. Each charge starts from its own lowest site, structure and spin, which a search of many sites, rebonded shapes and random moves had found in r²SCAN and HSE06, without strain and with an older build. HSE06 relaxed the atoms to 0.005 eV/Å without strain, and to 0.01 at each strain of the series. DD-r²SCAN and r²SCAN each moved the atoms again, without strain. Each method has its own lattice and elastic constants, and its cutoff's middle is 510 eV in HSE06, 570 eV in DD-r²SCAN and 570 eV in r²SCAN. DD-r²SCAN is a dielectric-dependent global hybrid on r²SCAN, whose 15.1% of exact exchange is the inverse of r²SCAN's optical permittivity. G₀W₀ gives only the slope of the host's gap, on r²SCAN's orbitals and lattice and among 6×6×2 k-points. Each relaxed cell was searched for lower electronic states, with an open shell's net spin held. A strained one starts from the unstrained structure and magnetic order, so another form may come lower under strain. Dipoles come from the stress less the perfect supercell's, averaged over the defect's own symmetry. Charged formation energies have Kumagai and Oba's correction, with r²SCAN's static permittivity and its slope in the strain. Their dipoles take the band edge's own slope, in place of the program's estimated offset.", "known_error": "Against measurements, and as a share of their mean size, HSE06 missed the volumes of 12 dopants in Si, Ge, GaAs and diamond by 20% on average, the pressure shifts of 16 levels in Si, Ge, GaAs and InP by 19%, and the traceless dipoles of 6 defects in Si and diamond by 26%, with every clear sign right. Most of those levels' shifts are largely the band's own. No other host was checked, and so no oxide or nitride.", "definitions": "Strain and stress are positive in tension. The conventional cell's a lies along x and its b in the plane of x and y, and tensors are listed as xx, yy, zz, yz, xz and xy. The elastic dipole is minus the formation energy's slope in the strain, with the atoms' chemical potentials fixed. The relaxation volume is that energy's slope in the pressure, where 1 Å³ is 6.24 meV/GPa. It's the crystal's change of volume at a fixed number of sites. An atom's listed neighbours are only its nearest, and may leave out bonds that are over about a tenth longer. So these volumes and the series leave out the new site that a vacancy's atom may take elsewhere, which its formation volume and enthalpy would include. A charged defect's values depend on where its electrons go, and have the Fermi level tied to the valence band's top unless they name the conduction band. Where a strain splits either edge, dipoles and slopes take its mean, while the series takes the highest valence state and the lowest conduction one. Under biaxial strain the crystal is a film on the named plane with a free face, and under uniaxial stress a bar along the named direction with free sides, both by linear elasticity. Slopes are for the printed orientation under each equivalent plane or direction. The series takes at each sign the one that lowers the energy most, as if the defect could turn. Each charge is oriented and turned by itself, so the difference of two charges' printed slopes needn't be a level's. The values hold only for the printed form and its copies under the host's symmetry. Any form on an unlike site or along an unlike bond (basal instead of along c, or the reverse) wasn't strained, though it can lie close in energy and have slopes of the other sign.", "notes": ["By the search it can also take the charge -3 and +1, at which it wasn't strained."], "host_crystal": {"space_group": "P6_3mc", "a_b_c_Å": {"HSE06": [3.073, 3.073, 10.056], "DD-r²SCAN": [3.069, 3.069, 10.048], "r²SCAN": [3.078, 3.078, 10.077]}, "volume_per_atom_Å3": {"HSE06": 10.28, "DD-r²SCAN": 10.25, "r²SCAN": 10.33}, "bulk_modulus_GPa": {"HSE06": 232, "DD-r²SCAN": 235, "r²SCAN": 227}, "elastic_constants_in_HSE06_GPa": {"C11": 528, "C12": 115, "C13": 57, "C33": 577, "C44": 171, "C66": 207}, "band_gap_eV": {"HSE06": 3.15, "DD-r²SCAN": 3.51, "r²SCAN": 2.61}, "gap_under_pressure_meV_per_GPa": {"HSE06": 2.3, "DD-r²SCAN": 3.0, "r²SCAN": 2.3, "G₀W₀": 4.4}, "dipole_to_add_per_unit_charge_for_the_conduction_band_in_HSE06_eV": [-2.6, -2.6, 6.8, 0.0, 0.0, 0.0]}, "states": [{"charge": 0, "net_spin_μB": 1, "structure_in_HSE06": {"point_group_within_0.04_Å": "m", "in_words": "One N has 3 Si at 1.77 Å, and lies 0.22 Å from a site of C, which in the perfect crystal has 4 neighbours at a mean 1.88 Å. A site of Si, which in the perfect crystal has 4 neighbours at a mean 1.89 Å, is empty, with 3 C at 2.07 to 2.09 Å and 1 N at 2.11 Å from its middle. The largest moments, in μB, are 0.57 on C, 0.57 on C and -0.53 on C.", "nearest_atoms_Å": ["N 0.00 0.00 1.05", "Si 0.00 1.73 1.47", "Si -1.50 -0.86 1.47", "Si 1.50 -0.86 1.47", "C 0.00 1.95 -1.76", "C 1.71 -0.97 -1.76", "C -1.71 -0.97 -1.76"]}, "Bader_charges_and_volumes_in_HSE06": "N -2.35 e and 16.4 Å³; the perfect host's C -2.87 e and 16.3 Å³; the perfect host's Si +2.87 e and 4.3 Å³", "elastic_dipole_eV": {"HSE06": [-0.7, -3.3, 7.0, -0.1, 0.0, 0.0], "DD-r²SCAN": [-1.0, -3.5, 7.0, -0.1, 0.0, 0.0], "r²SCAN": [-1.1, -4.0, 6.8, -0.1, 0.0, 0.0]}, "relaxation_volume_Å3": {"HSE06": 0.7, "DD-r²SCAN": 0.6, "r²SCAN": 0.4}, "slopes_of_the_formation_energy": {"meV_per_%_of_biaxial_strain": {"(0 0 1)": {"HSE06": 55, "DD-r²SCAN": 57, "r²SCAN": 63}}, "meV_per_%_of_strain_under_uniaxial_stress": {"[1 0 0]": {"HSE06": 6, "DD-r²SCAN": 8, "r²SCAN": 8}, "[1 1 0], [0 1 0]": {"HSE06": 30, "DD-r²SCAN": 30, "r²SCAN": 34}}}}, {"charge": -1, "net_spin_μB": 2, "structure_in_HSE06": {"point_group_within_0.04_Å": "m", "in_words": "One N has 3 Si at 1.76 Å, and lies 0.30 Å from a site of C, which in the perfect crystal has 4 neighbours at a mean 1.88 Å. A site of Si, which in the perfect crystal has 4 neighbours at a mean 1.88 Å, is empty, with 3 C at 2.02 to 2.05 Å and 1 N at 2.18 Å from its middle. The largest moments, in μB, are 0.46 on C, 0.46 on C and 0.36 on C.", "nearest_atoms_Å": ["N 0.89 0.51 -0.36", "Si 0.68 2.12 0.33", "Si 0.68 0.39 -2.11", "Si 2.17 -0.47 0.33", "C -0.91 -0.52 2.38", "C -0.90 -2.45 -0.30", "C -2.57 0.45 -0.30"]}, "Bader_charges_and_volumes_in_HSE06": "N -2.37 e and 16.0 Å³", "elastic_dipole_eV": {"HSE06": [2.3, -1.6, 0.0, -1.3, -2.3, 3.5], "DD-r²SCAN": [2.1, -1.7, 0.2, -1.3, -2.3, 3.3], "r²SCAN": [2.1, -1.8, 0.1, -1.2, -2.1, 3.4]}, "relaxation_volume_Å3": {"HSE06": 0.2, "DD-r²SCAN": 0.1, "r²SCAN": 0.1}, "relaxation_volume_with_the_Fermi_level_at_the_conduction_band_Å3": {"HSE06": -0.2, "DD-r²SCAN": -0.3, "r²SCAN": -0.3}, "slopes_of_the_formation_energy": {"meV_per_%_of_biaxial_strain": {"(0 0 1)": {"HSE06": -7, "DD-r²SCAN": -4, "r²SCAN": -3}}, "meV_per_%_of_strain_under_uniaxial_stress": {"[1 0 0], [1 1 0]": {"HSE06": -27, "DD-r²SCAN": -25, "r²SCAN": -25}, "[0 1 0]": {"HSE06": 45, "DD-r²SCAN": 45, "r²SCAN": 46}}}}, {"charge": -2, "net_spin_μB": 1, "structure_in_HSE06": {"point_group_within_0.04_Å": "1", "in_words": "One N has 3 Si at 1.76 Å, and lies 0.30 Å from a site of C, which in the perfect crystal has 4 neighbours at a mean 1.88 Å. A site of Si, which in the perfect crystal has 4 neighbours at a mean 1.88 Å, is empty, with 3 C at 2.03 to 2.08 Å and 1 N at 2.18 Å from its middle. The largest moments, in μB, are 0.53 on C.", "nearest_atoms_Å": ["N -0.89 0.51 -0.37", "Si -2.16 -0.47 0.34", "Si -0.67 0.39 -2.10", "Si -0.66 2.11 0.34", "C 0.89 -0.53 2.39", "C 2.57 0.44 -0.32", "C 0.90 -2.48 -0.32"]}, "Bader_charges_and_volumes_in_HSE06": "N -2.36 e and 15.9 Å³", "elastic_dipole_eV": {"HSE06": [2.0, -3.2, 6.3, -1.2, 0.9, -3.0], "DD-r²SCAN": [2.0, -3.3, 6.3, -1.2, 0.9, -2.8], "r²SCAN": [1.4, -3.8, 6.4, -1.1, 0.7, -3.3]}, "relaxation_volume_Å3": {"HSE06": 1.2, "DD-r²SCAN": 1.2, "r²SCAN": 0.9}, "relaxation_volume_with_the_Fermi_level_at_the_conduction_band_Å3": {"HSE06": 0.5, "DD-r²SCAN": 0.2, "r²SCAN": 0.2}, "slopes_of_the_formation_energy": {"meV_per_%_of_biaxial_strain": {"(0 0 1)": {"HSE06": 25, "DD-r²SCAN": 24, "r²SCAN": 36}}, "meV_per_%_of_strain_under_uniaxial_stress": {"[1 0 0]": {"HSE06": -22, "DD-r²SCAN": -22, "r²SCAN": -17}, "[1 1 0]": {"HSE06": 57, "DD-r²SCAN": 55, "r²SCAN": 64}, "[0 1 0]": {"HSE06": -6, "DD-r²SCAN": -4, "r²SCAN": -5}}}}], "levels": [{"transition": "(0/-1)", "notes": ["These charges' lowest forms are different centres, on unlike sites, along unlike axes or with their parts exchanged. So this level and its shifts hold only if the defect can move from one to the other."], "above_the_valence_band_eV": {"HSE06": 1.49, "DD-r²SCAN": 1.69, "r²SCAN": 1.09}, "growth_of_its_distance_from_the_valence_band_meV_per_GPa": {"HSE06": -3, "DD-r²SCAN": -3, "r²SCAN": -2}, "growth_of_its_distance_from_the_conduction_band_meV_per_GPa": {"HSE06": 6, "DD-r²SCAN": 6, "r²SCAN": 4}}, {"transition": "(-1/-2)", "above_the_valence_band_eV": {"HSE06": 2.33, "DD-r²SCAN": 2.5, "r²SCAN": 1.96}, "growth_of_its_distance_from_the_valence_band_meV_per_GPa": {"HSE06": 6, "DD-r²SCAN": 6, "r²SCAN": 5}, "growth_of_its_distance_from_the_conduction_band_meV_per_GPa": {"HSE06": -4, "DD-r²SCAN": -3, "r²SCAN": -3}}], "agreement_of_the_methods": "Each of the defect's volumes and slopes has 3 methods. Of the 13 that aren't close to zero, they agree on every sign, and their range is a median 21% of the largest size. They agree on the order of the charges' volumes.", "series_in_HSE06": {"hydrostatic_pressure": {"volume_change_%": [-1.5, 0.0, 1.5], "pressure_GPa": [3.6, 0.0, -3.38], "band_gap_eV": [3.153, 3.146, 3.138], "charge_0": {"change_in_formation_energy_meV": [9, 0, -22], "mean_distance_from_N_to_its_3_nearest_Si_Å": [1.768, 1.775, 1.781], "mean_distance_from_an_empty_site_of_Si_to_its_neighbours_Å": [2.064, 2.091, 2.116]}, "charge_-1": {"change_in_formation_energy_meV": [-4, 0, -11], "mean_distance_from_N_to_its_3_nearest_Si_Å": [1.754, 1.761, 1.767], "mean_distance_from_an_empty_site_of_Si_to_its_neighbours_Å": [2.044, 2.072, 2.099]}, "charge_-2": {"change_in_formation_energy_meV": [18, 0, -33], "mean_distance_from_N_to_its_3_nearest_Si_Å": [1.752, 1.758, 1.765], "mean_distance_from_an_empty_site_of_Si_to_its_neighbours_Å": [2.058, 2.085, 2.112]}, "(0/-1)_between_different_centres_above_the_valence_band_eV": [1.474, 1.487, 1.498], "(-1/-2)_above_the_valence_band_eV": [2.351, 2.33, 2.307]}, "biaxial_strain_on_(0 0 1)": {"strain_%": [-2.0, -1.0, 0.0, 1.0, 2.0], "stress_GPa": [-13.7, -6.58, 0.0, 6.06, 11.62], "volume_change_per_unit_strain": 1.8, "band_gap_eV": [2.986, 3.073, 3.146, 3.145, 3.042], "rise_of_the_valence_top_beyond_its_mean_slope_meV": [13, 3, 0, 64, 161], "charge_0": {"change_in_formation_energy_meV": [-208, -78, 0, 33, 26], "mean_distance_from_N_to_its_3_nearest_Si_Å": [1.749, 1.762, 1.775, 1.788, 1.801], "mean_distance_from_an_empty_site_of_Si_to_its_neighbours_Å": [2.02, 2.056, 2.091, 2.124, 2.156]}, "charge_-1": {"change_in_formation_energy_meV": [-77, -15, 0, -87, -241], "mean_distance_from_N_to_its_3_nearest_Si_Å": [1.749, 1.755, 1.761, 1.767, 1.773], "mean_distance_from_an_empty_site_of_Si_to_its_neighbours_Å": [2.004, 2.038, 2.072, 2.105, 2.138]}, "charge_-2": {"change_in_formation_energy_meV": [-172, -55, 0, -122, -351], "mean_distance_from_N_to_its_3_nearest_Si_Å": [1.745, 1.752, 1.758, 1.765, 1.771], "mean_distance_from_an_empty_site_of_Si_to_its_neighbours_Å": [2.012, 2.048, 2.085, 2.121, 2.157]}, "(0/-1)_between_different_centres_above_the_valence_band_eV": [1.618, 1.55, 1.487, 1.367, 1.221], "(-1/-2)_above_the_valence_band_eV": [2.235, 2.29, 2.33, 2.295, 2.219]}, "uniaxial_stress_along_[1 0 0]_unless_another_is_named": {"strain_%": [-1.0, 0.0, 1.0], "stress_GPa": [-5.12, 0.0, 4.87], "volume_change_per_unit_strain": 0.71, "band_gap_eV": [3.04, 3.146, 3.069], "rise_of_the_valence_top_beyond_its_mean_slope_meV": [55, 0, 50], "charge_0": {"direction": ["[1 1 0]", null, "[1 0 0]"], "change_in_formation_energy_meV": [-42, 0, -2], "mean_distance_from_N_to_its_3_nearest_Si_Å": [1.769, 1.775, 1.78], "mean_distance_from_an_empty_site_of_Si_to_its_neighbours_Å": [2.076, 2.091, 2.103]}, "charge_-1": {"direction": ["[0 1 0]", null, "[1 0 0]"], "change_in_formation_energy_meV": [-110, 0, -84], "mean_distance_from_N_to_its_3_nearest_Si_Å": [1.756, 1.761, 1.762], "mean_distance_from_an_empty_site_of_Si_to_its_neighbours_Å": [2.058, 2.072, 2.085]}, "charge_-2": {"direction": ["[1 1 0]", null, "[1 0 0]"], "change_in_formation_energy_meV": [-180, 0, -128], "mean_distance_from_N_to_its_3_nearest_Si_Å": [1.753, 1.758, 1.76], "mean_distance_from_an_empty_site_of_Si_to_its_neighbours_Å": [2.07, 2.085, 2.098]}, "(0/-1)_between_different_centres_above_the_valence_band_eV": [1.419, 1.487, 1.406], "(-1/-2)_above_the_valence_band_eV": [2.259, 2.33, 2.285]}}, "run_times": ["HSE06 relaxation and search for lower states of the perfect supercell, in the DFT code (400 atoms): 40 s on one H200.", "HSE06 relaxation and search for lower states, in the DFT code, 3 runs (399 atoms): 1,262 to 2,325 s each on 32 vCPUs (Intel Xeon).", "HSE06 relaxations and searches for lower states under strain of the perfect supercell, in the DFT code, 3 runs (400 atoms): 72 to 78 s each on one H200.", "HSE06 relaxations and searches for lower states under strain of the perfect supercell, in the DFT code, 2 runs (400 atoms): 73 to 140 s each on one H100.", "HSE06 relaxations and searches for lower states under strain, in the DFT code, 3 runs (399 atoms): 258 to 331 s each on one H100.", "DD-r²SCAN relaxation and search for lower states of the perfect supercell, in the DFT code (400 atoms): 55 s on one H200.", "DD-r²SCAN relaxation and search for lower states, in the DFT code, 3 runs (399 atoms): 53 to 73 s each on one H100.", "r²SCAN relaxation and search for lower states of the perfect supercell, in the DFT code (400 atoms): 135 s on 16 vCPUs (AMD EPYC).", "r²SCAN relaxation and search for lower states, in the DFT code, 3 runs (399 atoms): 702 to 1,365 s each on 16 vCPUs (AMD EPYC, Intel Xeon)."]}